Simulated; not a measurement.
{"material": "R-3m PtTe(0001) on P2₁/c HfO₂(10-1)", "family": "metals on semiconductors and insulators", "design": {"substrate": "HfO2", "film": "PtTe", "fit": 1}, "method": "One abrupt interface between two stoichiometric slabs in vacuum, at 0 K, with the film strained to the substrate. Indices are on the axes of each space group's standard setting. Each crystal was relaxed beforehand in r²SCAN+rVV10 in VASP. The learned potential PET-MAD ranked its faces and endings, and with D3 chose the arrangement, and but for magnetic metals and some other magnets set the film's thinning and inner displacements and each slab's far face, which DFT holds as they are. r²SCAN+rVV10 in our DFT code (PAW, 480 eV, dipole correction) relaxed up to 6 Å on each side of the interface, and the same atoms of each slab alone, for up to three pairs of endings. The values are those of the pair with the highest work of separation less the cost of its two cuts, which is the potential's less what the bare slabs gain in DFT. Band edges are those of the unstrained bulk crystals in HSE06, plus any spin–orbit shift from r²SCAN in VASP, lined up by the atoms' potentials in each slab's middle, and followed to the interface along any field there.", "check_against_measurements": {"summary": "The barriers were compared with published measurements on 249 pairs, whatever face was measured and with a pair's two barriers related by its measured gap, and were 0.45 eV off for electrons and 0.53 for holes (root mean square), with the largest misses on wide gaps. Their differences between two substrates under one metal beat predicting none, though for electrons only narrowly without the gaps of over 5 eV, but those between two metals on one substrate didn't: they were 0.44 eV off against 0.38, though 70% of those measured at 0.2 eV or more had the right sign. The works were compared with those of 62 pairs, mostly from liquid drops on ceramics or glass and then raised by 28% (the median by which the solid metals' calculated surface energies exceed their liquids' measured surface tensions), and were 0.76 J/m² too high on average, most of all on nitrides, SiC and diamond, and their differences were worse than predicting none (1.04 against 0.54 J/m²). The dipole is unchecked. Where two metals' barriers were calculated to differ by 0.65 eV or more, the measured difference was typically a third of that, so a ranking of metals is the calculation's, and may not hold in real contacts. The 25 electron barriers that were calculated at 0.6 eV or less, with 1.5 eV or more for holes, were 0.5 eV too low on average. About a fifth of the library was added after this comparison: most of its magnets, ordered alloys and semimetals, every crystal of over 24 atoms, and those with Pr, Nd or a noble gas. Eleven electron barriers with those metals, seven of them Cr's, were then 0.77 eV off, or 0.43 without Cr on BN, which was 2.2 eV too low. Three more were stopped unfinished.", "properties": {"electron barrier": {"bar": "missed, with an error in a change of substrate of 0.63 eV, against a bar of 0.40 and 1.31 for predicting no change", "least_change_taken_as_resolved": "0.65 eV"}, "hole barrier": {"bar": "missed, with an error in a change of substrate of 0.80 eV, against a bar of 0.40 and 1.71 for predicting no change", "least_change_taken_as_resolved": "0.8 eV"}}, "failed": {"a barrier's change between two metals on one substrate": "an error of 0.44 eV, against a bar of 0.40 and 0.38 for predicting no change", "work of separation": "an error in a change of 1.04 J/m², against a bar of 0.45 and 0.54 for predicting no change"}}, "known_limit": "Against measurements of liquid metals on crystals with a gap, this method's works of separation did worse than predicting no change. They are those of ideal, clean faces, and can be many times the measured ones, above all on diamond, SiC and nitrides.", "warnings": ["Nothing tests how far the two crystals would react in time, or whether this interface could be grown. Other faces, endings or oxygen contents can give very different values."], "caution": "Some of these results are doubtful; see the notes after them.", "substrate": {"formula": "HfO2", "space_group": "P2_1/c", "lattice_lengths_A": [5.093, 5.17, 5.267], "face": "(10-1)", "cells_in_the_ending": 1, "outer_planes_before_relaxing": "O, HfO at 0.7 Å, HfO at 1.1 Å, O₂ at 1.9 Å (the cut goes through a plane of O₂, and leaves it partly filled, with O)", "on_the_relaxed_bare_face": "each element's outermost atom lies at a depth of 0.0 Å for O and 1.0 Å for Hf", "hse06_gap_eV": 5.67, "r2scan_rvv10_gap_without_spin_orbit_coupling_eV": 4.57, "spin_orbit_coupling_included": true, "bare_ionisation_energy_eV": 7.58, "bare_electron_affinity_eV": 1.91}, "film": {"formula": "PtTe", "space_group": "R-3m", "lattice_lengths_A": [3.96, 3.96, 20.328], "face": "(0001)", "cells_in_the_ending": 1, "outer_planes_before_relaxing": "Te, Pt at 1.2 Å, Pt at 2.7 Å", "on_the_relaxed_bare_face": "each element's outermost atom lies at a depth of 0.0 Å for Te and 1.3 Å for Pt", "note": "The lattice lengths are the unstrained crystal's, and the bare levels the strained film's.", "bare_work_function_eV": 4.71}, "fit": "8 cells of PtTe(0001) on 3 of HfO₂(10-1), with [10-10] along [101], in 103.9 Å² and 244 atoms; the film is strained by −2.1% and −2.3% in the plane and +3.2% along its normal", "values": {"electron_barrier_eV": 3.22, "hole_barrier_eV": 2.45, "work_of_separation_J_per_m2": 0.5, "shortest_distance_across_A": 2.73, "interface_dipole_eV": -0.42}, "standard_errors": {}, "definitions": {"electron_barrier_eV": "The substrate's conduction edge less the Fermi level.", "hole_barrier_eV": "The Fermi level less the substrate's valence edge.", "work_of_separation_J_per_m2": "The energy to part the interface into two relaxed slabs, with the film still strained.", "shortest_distance_across_A": "The shortest distance between an atom of the substrate and one of the film.", "interface_dipole_eV": "How far joining raises the film's levels against the substrate's, from where a common vacuum level puts them."}, "search": ["the learned potential PET-MAD, with D3's dispersion, relaxed 32 placings, and has a work of separation of 0.58 J/m² for this one", "HfO₂ ends, before relaxing and in one cell of its face, in O, HfO at 0.7 Å, HfO at 1.1 Å, O₂ at 1.9 Å (the cut goes through a plane of O₂, and leaves it partly filled, with O)", "PtTe ends, before relaxing and in one cell of its face, in Te, Pt at 1.2 Å, Pt at 2.7 Å"], "other_endings": [], "bonding": "shortest distance across 2.73 Å (Te–O, the film's atom first); contacts within 1.17 times their covalent radii and 0.7 Å of both atoms' shortest: Te–Hf 4.8 per nm² at 3.07–3.51 Å", "structure": {"cell_A": [[0.0, 6.701, 0.0], [-15.511, 0.0, 0.0], [0.0, 0.0, 46.08]], "symbols": "O Hf O O Hf O O Hf O O Hf O O Hf O O Hf O O Hf O O Hf O O Hf O O Hf O O Hf O O Hf O O Hf O O Hf O O Hf O O Hf O O Hf O O Hf O O Hf O O Hf O O Hf O O Hf O O Hf O O Hf O O Hf O O Hf O O Hf O O Hf O O Hf O O Hf O O Hf O O Hf O O Hf O O Hf O O Hf O O Hf O O Hf O O Hf O O Hf O O Hf O O Hf O O Hf O O Hf O O Hf O O Hf O O Hf O O Hf O O Hf O O Hf O O Hf O O Hf O O Hf O O Hf O O Hf O O Hf O O Hf O O Hf O O Hf O O Hf O O Hf O Te Pt Pt Te Te Pt Pt Te Te Pt Pt Te Te Pt Pt Te Te Pt Pt Te Te Pt Pt Te Te Pt Pt Te Te Pt Pt Te Te Pt Pt Te Te Pt Pt Te Te Pt Pt Te Te Pt Pt Te Te Pt Pt Te Te Pt Pt Te Te Pt Pt Te Te Pt Pt Te", "substrate_atoms": 180, "positions_from_the_learned_potential_A": [[-5.58, 5.87, 6.57], [-5.34, 0.94, 7.51], [-6.39, 2.89, 7.48], [-9.11, 2.55, 7.69], [-10.25, 4.4, 7.89], [-9.37, 6.37, 8.53], [-6.84, 0.72, 8.74], [-7.6, 2.69, 9.18], [-6.49, 4.68, 9.38], [-9.01, 4.21, 9.72], [-7.96, 6.15, 9.93], [-8.63, 1.39, 10.46], [-6.05, 2.51, 10.65], [-5.39, 4.4, 11.3], [-6.41, 6.39, 11.45], [-9.09, 5.92, 11.72], [-10.13, 1.22, 11.82], [-9.49, 3.14, 12.49], [-6.91, 4.24, 12.65], [-7.54, 6.17, 13.29], [-6.5, 1.45, 13.43], [-9.01, 0.97, 13.69], [-7.97, 2.94, 13.83], [-8.6, 4.88, 14.46], [-6.02, 5.98, 14.63], [-5.38, 1.21, 15.26], [-6.42, 3.19, 15.4], [-9.09, 2.71, 15.66], [-10.13, 4.68, 15.8], [-9.49, 6.62, 16.44], [-6.91, 1.02, 16.6], [-7.54, 2.96, 17.23], [-6.5, 4.93, 17.37], [-9.01, 4.45, 17.64], [-7.97, 6.43, 17.78], [-8.6, 1.66, 18.41], [-6.02, 2.76, 18.57], [-5.38, 4.7, 19.21], [-6.42, 6.67, 19.35], [-9.09, 6.19, 19.61], [-10.13, 1.47, 19.75], [-9.49, 3.4, 20.39], [-6.91, 4.5, 20.55], [-7.55, 6.42, 21.21], [-6.5, 1.7, 21.34], [-9.0, 1.25, 21.59], [-7.97, 3.23, 21.73], [-8.66, 5.11, 22.34], [-6.1, 6.26, 22.66], [-5.38, 1.48, 23.16], [-6.42, 3.41, 23.32], [-9.06, 2.96, 23.63], [-10.17, 4.96, 23.83], [-9.31, 0.19, 24.2], [-6.65, 1.31, 24.74], [-7.67, 3.24, 25.14], [-6.52, 5.06, 25.32], [-8.99, 4.76, 25.53], [-7.94, 6.68, 25.59], [-8.47, 1.79, 26.33], [-0.41, 5.87, 6.57], [-0.17, 0.94, 7.51], [-1.22, 2.89, 7.48], [-3.94, 2.55, 7.69], [-5.08, 4.4, 7.89], [-4.2, 6.37, 8.53], [-1.67, 0.72, 8.74], [-2.43, 2.69, 9.18], [-1.32, 4.68, 9.38], [-3.84, 4.21, 9.72], [-2.79, 6.15, 9.93], [-3.46, 1.39, 10.46], [-0.88, 2.51, 10.65], [-0.22, 4.4, 11.3], [-1.24, 6.39, 11.45], [-3.92, 5.92, 11.72], [-4.96, 1.22, 11.82], [-4.32, 3.14, 12.49], [-1.74, 4.24, 12.65], [-2.37, 6.17, 13.29], [-1.33, 1.45, 13.43], [-3.84, 0.97, 13.69], [-2.8, 2.94, 13.83], [-3.43, 4.88, 14.46], [-0.85, 5.98, 14.63], [-0.21, 1.21, 15.26], [-1.25, 3.19, 15.4], [-3.92, 2.71, 15.66], [-4.96, 4.68, 15.8], [-4.32, 6.62, 16.44], [-1.74, 1.02, 16.6], [-2.37, 2.96, 17.23], [-1.33, 4.93, 17.37], [-3.84, 4.45, 17.64], [-2.8, 6.43, 17.78], [-3.43, 1.66, 18.41], [-0.85, 2.76, 18.57], [-0.21, 4.7, 19.21], [-1.25, 6.67, 19.35], [-3.92, 6.19, 19.61], [-4.96, 1.47, 19.75], [-4.32, 3.4, 20.39], [-1.74, 4.5, 20.55], [-2.38, 6.42, 21.21], [-1.33, 1.71, 21.33], [-3.84, 1.25, 21.6], [-2.81, 3.24, 21.73], [-3.49, 5.12, 22.36], [-0.9, 6.26, 22.61], [-0.19, 1.49, 23.12], [-1.24, 3.43, 23.3], [-3.88, 2.96, 23.65], [-5.0, 4.95, 23.87], [-4.18, 0.2, 24.27], [-1.48, 1.3, 24.64], [-2.44, 3.26, 25.12], [-1.32, 5.1, 25.29], [-3.78, 4.76, 25.55], [-2.71, 6.68, 25.56], [-3.08, 1.85, 26.41], [-10.75, 5.87, 6.57], [-10.51, 0.94, 7.51], [-11.56, 2.89, 7.48], [-14.28, 2.55, 7.69], [-15.42, 4.4, 7.89], [-14.54, 6.37, 8.53], [-12.01, 0.72, 8.74], [-12.77, 2.69, 9.18], [-11.66, 4.68, 9.38], [-14.18, 4.21, 9.72], [-13.13, 6.15, 9.93], [-13.8, 1.39, 10.46], [-11.22, 2.51, 10.65], [-10.56, 4.4, 11.3], [-11.58, 6.39, 11.45], [-14.26, 5.92, 11.72], [-15.3, 1.22, 11.82], [-14.66, 3.14, 12.49], [-12.08, 4.24, 12.65], [-12.71, 6.17, 13.29], [-11.67, 1.45, 13.43], [-14.18, 0.97, 13.69], [-13.14, 2.94, 13.83], [-13.77, 4.88, 14.46], [-11.19, 5.98, 14.63], [-10.56, 1.21, 15.26], [-11.59, 3.19, 15.4], [-14.26, 2.71, 15.66], [-15.3, 4.68, 15.8], [-14.66, 6.62, 16.44], [-12.08, 1.02, 16.6], [-12.71, 2.96, 17.23], [-11.67, 4.93, 17.37], [-14.18, 4.45, 17.64], [-13.14, 6.43, 17.78], [-13.77, 1.66, 18.41], [-11.19, 2.76, 18.57], [-10.56, 4.7, 19.21], [-11.59, 6.67, 19.35], [-14.26, 6.19, 19.61], [-15.3, 1.47, 19.75], [-14.66, 3.4, 20.39], [-12.08, 4.5, 20.55], [-12.72, 6.42, 21.2], [-11.66, 1.71, 21.34], [-14.17, 1.25, 21.58], [-13.14, 3.23, 21.73], [-13.82, 5.12, 22.34], [-11.27, 6.28, 22.65], [-10.55, 1.49, 23.15], [-11.59, 3.43, 23.31], [-14.21, 2.96, 23.63], [-15.31, 4.95, 23.82], [-14.5, 0.2, 24.2], [-11.79, 1.34, 24.74], [-12.8, 3.27, 25.15], [-11.68, 5.14, 25.31], [-14.14, 4.77, 25.52], [-13.1, 0.0, 25.56], [-13.59, 1.85, 26.35], [-2.14, 4.33, 39.51], [-0.2, 3.22, 38.2], [-2.14, 2.1, 36.68], [-0.2, 0.99, 35.37], [-0.18, 3.18, 32.57], [-2.13, 2.06, 31.29], [-2.15, 4.27, 29.8], [-0.24, 3.2, 28.4], [-6.02, 4.33, 39.51], [-4.08, 3.22, 38.2], [-6.02, 2.1, 36.68], [-4.08, 0.99, 35.37], [-4.04, 3.2, 32.65], [-6.02, 2.14, 31.34], [-6.01, 4.4, 29.9], [-4.16, 3.22, 28.55], [-4.08, 0.98, 39.51], [-2.14, 6.57, 38.2], [-4.08, 5.45, 36.68], [-2.14, 4.34, 35.37], [-2.08, 6.54, 32.65], [-4.04, 5.46, 31.36], [-4.12, 0.99, 29.84], [-2.2, 6.52, 28.56], [-9.9, 4.33, 39.51], [-7.96, 3.22, 38.2], [-9.89, 2.1, 36.68], [-7.96, 0.99, 35.37], [-7.99, 3.25, 32.63], [-9.91, 2.13, 31.28], [-9.89, 4.37, 29.77], [-7.89, 3.28, 28.55], [-7.96, 0.98, 39.51], [-6.02, 6.57, 38.2], [-7.96, 5.45, 36.68], [-6.02, 4.34, 35.37], [-6.02, 6.58, 32.64], [-8.0, 5.5, 31.34], [-7.95, 1.03, 29.83], [-6.06, 6.58, 28.49], [-13.77, 4.33, 39.51], [-11.83, 3.22, 38.2], [-13.77, 2.1, 36.68], [-11.83, 0.99, 35.37], [-11.87, 3.23, 32.57], [-13.77, 2.06, 31.23], [-13.79, 4.27, 29.72], [-11.79, 3.24, 28.42], [-11.83, 0.98, 39.51], [-9.9, 6.57, 38.2], [-11.83, 5.45, 36.68], [-9.89, 4.34, 35.37], [-9.96, 6.59, 32.6], [-11.86, 5.46, 31.23], [-11.8, 1.0, 29.73], [-9.82, 6.58, 28.44], [-0.2, 0.98, 39.51], [-13.77, 6.57, 38.2], [-0.2, 5.45, 36.68], [-13.77, 4.34, 35.37], [-13.78, 6.55, 32.59], [-0.19, 5.42, 31.25], [-0.21, 0.98, 29.74], [-13.75, 6.53, 28.51]], "relaxed_positions_A": [[-5.58, 5.87, 6.57], [-5.34, 0.94, 7.51], [-6.39, 2.89, 7.48], [-9.11, 2.55, 7.69], [-10.25, 4.4, 7.89], [-9.37, 6.37, 8.53], [-6.84, 0.72, 8.74], [-7.6, 2.69, 9.18], [-6.49, 4.68, 9.38], [-9.01, 4.21, 9.72], [-7.96, 6.15, 9.93], [-8.63, 1.39, 10.46], [-6.05, 2.51, 10.65], [-5.39, 4.4, 11.3], [-6.41, 6.39, 11.45], [-9.09, 5.92, 11.72], [-10.13, 1.22, 11.82], [-9.49, 3.14, 12.49], [-6.91, 4.24, 12.65], [-7.54, 6.17, 13.29], [-6.5, 1.45, 13.43], [-9.01, 0.97, 13.69], [-7.97, 2.94, 13.83], [-8.6, 4.88, 14.46], [-6.02, 5.98, 14.63], [-5.38, 1.21, 15.26], [-6.42, 3.19, 15.4], [-9.09, 2.71, 15.66], [-10.13, 4.68, 15.8], [-9.49, 6.62, 16.44], [-6.91, 1.02, 16.6], [-7.54, 2.96, 17.23], [-6.5, 4.93, 17.37], [-9.01, 4.45, 17.64], [-7.97, 6.43, 17.78], [-8.6, 1.66, 18.41], [-6.02, 2.76, 18.57], [-5.38, 4.7, 19.21], [-6.42, 6.67, 19.35], [-9.09, 6.19, 19.61], [-10.13, 1.47, 19.75], [-9.49, 3.4, 20.39], [-6.91, 4.5, 20.55], [-7.55, 6.42, 21.21], [-6.5, 1.71, 21.33], [-9.0, 1.25, 21.59], [-7.97, 3.23, 21.72], [-8.65, 5.12, 22.35], [-6.07, 6.26, 22.62], [-5.38, 1.49, 23.14], [-6.42, 3.42, 23.3], [-9.06, 2.97, 23.62], [-10.17, 4.96, 23.84], [-9.34, 0.21, 24.23], [-6.69, 1.29, 24.66], [-7.66, 3.25, 25.11], [-6.52, 5.07, 25.31], [-8.98, 4.76, 25.53], [-7.94, 6.68, 25.58], [-8.38, 1.81, 26.36], [-0.41, 5.87, 6.57], [-0.17, 0.94, 7.51], [-1.22, 2.89, 7.48], [-3.94, 2.55, 7.69], [-5.08, 4.4, 7.89], [-4.2, 6.37, 8.53], [-1.67, 0.72, 8.74], [-2.43, 2.69, 9.18], [-1.32, 4.68, 9.38], [-3.84, 4.21, 9.72], [-2.79, 6.15, 9.93], [-3.46, 1.39, 10.46], [-0.88, 2.51, 10.65], [-0.22, 4.4, 11.3], [-1.24, 6.39, 11.45], [-3.92, 5.92, 11.72], [-4.96, 1.22, 11.82], [-4.32, 3.14, 12.49], [-1.74, 4.24, 12.65], [-2.37, 6.17, 13.29], [-1.33, 1.45, 13.43], [-3.84, 0.97, 13.69], [-2.8, 2.94, 13.83], [-3.43, 4.88, 14.46], [-0.85, 5.98, 14.63], [-0.21, 1.21, 15.26], [-1.25, 3.19, 15.4], [-3.92, 2.71, 15.66], [-4.96, 4.68, 15.8], [-4.32, 6.62, 16.44], [-1.74, 1.02, 16.6], [-2.37, 2.96, 17.23], [-1.33, 4.93, 17.37], [-3.84, 4.45, 17.64], [-2.8, 6.43, 17.78], [-3.43, 1.66, 18.41], [-0.85, 2.76, 18.57], [-0.21, 4.7, 19.21], [-1.25, 6.67, 19.35], [-3.92, 6.19, 19.61], [-4.96, 1.47, 19.75], [-4.32, 3.4, 20.39], [-1.74, 4.5, 20.55], [-2.38, 6.43, 21.21], [-1.33, 1.72, 21.31], [-3.83, 1.25, 21.6], [-2.8, 3.24, 21.72], [-3.47, 5.13, 22.37], [-0.88, 6.27, 22.58], [-0.2, 1.5, 23.11], [-1.23, 3.44, 23.29], [-3.89, 2.97, 23.64], [-5.0, 4.96, 23.86], [-4.2, 0.22, 24.28], [-1.53, 1.3, 24.59], [-2.45, 3.29, 25.09], [-1.33, 5.13, 25.28], [-3.78, 4.77, 25.55], [-2.72, 6.71, 25.56], [-3.05, 1.88, 26.41], [-10.75, 5.87, 6.57], [-10.51, 0.94, 7.51], [-11.56, 2.89, 7.48], [-14.28, 2.55, 7.69], [-15.42, 4.4, 7.89], [-14.54, 6.37, 8.53], [-12.01, 0.72, 8.74], [-12.77, 2.69, 9.18], [-11.66, 4.68, 9.38], [-14.18, 4.21, 9.72], [-13.13, 6.15, 9.93], [-13.8, 1.39, 10.46], [-11.22, 2.51, 10.65], [-10.56, 4.4, 11.3], [-11.58, 6.39, 11.45], [-14.26, 5.92, 11.72], [-15.3, 1.22, 11.82], [-14.66, 3.14, 12.49], [-12.08, 4.24, 12.65], [-12.71, 6.17, 13.29], [-11.67, 1.45, 13.43], [-14.18, 0.97, 13.69], [-13.14, 2.94, 13.83], [-13.77, 4.88, 14.46], [-11.19, 5.98, 14.63], [-10.56, 1.21, 15.26], [-11.59, 3.19, 15.4], [-14.26, 2.71, 15.66], [-15.3, 4.68, 15.8], [-14.66, 6.62, 16.44], [-12.08, 1.02, 16.6], [-12.71, 2.96, 17.23], [-11.67, 4.93, 17.37], [-14.18, 4.45, 17.64], [-13.14, 6.43, 17.78], [-13.77, 1.66, 18.41], [-11.19, 2.76, 18.57], [-10.56, 4.7, 19.21], [-11.59, 6.67, 19.35], [-14.26, 6.19, 19.61], [-15.3, 1.47, 19.75], [-14.66, 3.4, 20.39], [-12.08, 4.5, 20.55], [-12.72, 6.43, 21.2], [-11.67, 1.71, 21.33], [-14.16, 1.25, 21.58], [-13.14, 3.24, 21.72], [-13.81, 5.13, 22.34], [-11.25, 6.27, 22.62], [-10.55, 1.49, 23.14], [-11.59, 3.43, 23.3], [-14.22, 2.97, 23.62], [-15.32, 4.97, 23.81], [-14.52, 0.23, 24.22], [-11.83, 1.33, 24.69], [-12.82, 3.27, 25.13], [-11.69, 5.14, 25.31], [-14.15, 4.78, 25.51], [-13.12, 0.01, 25.56], [-13.57, 1.87, 26.36], [-2.14, 4.31, 39.57], [-0.2, 3.2, 38.26], [-2.14, 2.09, 36.74], [-0.2, 0.97, 35.42], [-0.19, 3.17, 32.6], [-2.13, 2.04, 31.32], [-2.13, 4.25, 29.8], [-0.21, 3.18, 28.42], [-6.02, 4.31, 39.57], [-4.08, 3.2, 38.26], [-6.01, 2.09, 36.74], [-4.08, 0.97, 35.42], [-4.03, 3.18, 32.68], [-6.01, 2.13, 31.39], [-5.99, 4.38, 29.91], [-4.14, 3.19, 28.56], [-4.08, 0.96, 39.57], [-2.14, 6.55, 38.26], [-4.08, 5.44, 36.74], [-2.14, 4.32, 35.42], [-2.09, 6.53, 32.68], [-4.02, 5.43, 31.39], [-4.12, 0.96, 29.85], [-2.19, 6.5, 28.59], [-9.89, 4.31, 39.57], [-7.95, 3.2, 38.26], [-9.89, 2.09, 36.74], [-7.95, 0.97, 35.42], [-7.97, 3.21, 32.7], [-9.91, 2.11, 31.36], [-9.91, 4.34, 29.84], [-7.92, 3.25, 28.64], [-7.96, 0.96, 39.57], [-6.02, 6.55, 38.26], [-7.95, 5.44, 36.74], [-6.01, 4.32, 35.42], [-5.99, 6.56, 32.65], [-7.98, 5.46, 31.4], [-7.95, 0.99, 29.89], [-6.07, 6.56, 28.51], [-13.77, 4.31, 39.57], [-11.83, 3.2, 38.26], [-13.77, 2.09, 36.74], [-11.83, 0.97, 35.42], [-11.87, 3.2, 32.63], [-13.77, 2.04, 31.29], [-13.79, 4.26, 29.77], [-11.79, 3.22, 28.49], [-11.83, 0.96, 39.57], [-9.89, 6.55, 38.26], [-11.83, 5.44, 36.74], [-9.89, 4.32, 35.42], [-9.94, 6.56, 32.64], [-11.87, 5.44, 31.31], [-11.79, 0.98, 29.78], [-9.82, 6.54, 28.5], [-0.2, 0.96, 39.57], [-13.77, 6.55, 38.26], [-0.2, 5.44, 36.74], [-13.77, 4.32, 35.42], [-13.8, 6.53, 32.64], [-0.2, 5.41, 31.3], [-0.2, 0.97, 29.76], [-13.74, 6.51, 28.56]], "largest_force_eV_per_A": 0.028}, "notes_on_the_results": {"warnings": ["HfO₂'s bare levels, and so the dipole, are those of its partly filled plane, and may be far from a real surface's. So may the line-up, where the crystals hardly bond."]}, "run_times": ["structure search with the learned potential PET-MAD and D3 (244 atoms): 478 s on 16 vCPUs (AMD EPYC).", "r²SCAN+rVV10 potentials and edges of a bulk crystal in our DFT code (12 atoms): 13 s on 16 vCPUs (AMD EPYC).", "HSE06 band edges of a bulk crystal in our DFT code (12 atoms): 9 s on 16 vCPUs (AMD EPYC).", "r²SCAN+rVV10 relaxation of a slab in our DFT code, 3 runs (64 to 244 atoms): 61 to 2,460 s each on 16 vCPUs (AMD EPYC).", "r²SCAN+rVV10 single point of a slab in our DFT code (244 atoms): 505 s on 60 vCPUs (Intel Xeon).", "r²SCAN+rVV10 single point of a slab in our DFT code, 2 runs (64 to 180 atoms): 104 to 421 s each on 16 vCPUs (AMD EPYC)."]}